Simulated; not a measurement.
{"formula": "CaBi3Ru4O14", "space_group": "C2", "property": "plasma frequency and Fermi velocity", "method": {"name": "r²SCAN", "program": "The DFT code and BoltzTraP2 26.3.1", "known_error": "In our tests on 28 metals, its plasma frequencies missed the measured ones by 13% in the median and were mostly too high, most of all in the magnets Fe and FeSn, at 1.7 and 2.6 times the measured."}, "notes": ["BoltzTraP2 interpolated the bands from 2920 irreducible k-points. The sums over the Fermi surface are at 300 K, without spin–orbit coupling. The plasma frequency is Drude's, unscreened. All electrons are taken to have one mean free path λ, which isn't calculated. Correlations that make electrons heavier are left out.", "These are the figures of the magnetic order that is given, and can change much with that order.", "The remaining notes are on the crystal's structure and ground state.", "Without a U, r²SCAN can turn an insulating oxide or halide with moments into a metal.", "The magnetic orders were compared without spin–orbit coupling, which is strong on Ru, and can change which is lowest.", "r²SCAN can give a metal moments that are too large, or that the real one lacks, and can choose the wrong order."], "caution": "The crystal's structure or ground state is in some doubt; see the notes after the results.", "values": {"plasma_frequency_eV": 1.65, "rms_fermi_velocity_1e5_m_per_s": 2.46, "resistivity_times_mean_free_path_1e-16_ohm_m2": 47.8, "lowest_plasma_frequency_eV": 1.22, "highest_plasma_frequency_eV": 2.11, "resistivity_times_mean_free_path_along_best_axis_1e-16_ohm_m2": 29.0, "resistivity_times_mean_free_path_along_worst_axis_1e-16_ohm_m2": 81.9, "spin_polarisation_of_current_percent": 1}, "structure": {"cell": {"a": 12.572, "b": 7.291, "c": 7.257, "beta": 125.1}, "sites": [["Ca", "2a", 0, 0, 0], ["Bi", "2b", 0, 0.9947, 0.5], ["Bi", "4c", 0.2415, 0.2641, 0.9897], ["Ru", "2a", 0, 0.5051, 0], ["Ru", "2b", 0, 0.5045, 0.5], ["Ru", "4c", 0.2496, 0.7546, 0.4991], ["O", "4c", 0.0773, 0.5009, 0.8264], ["O", "4c", 0.1234, 0.7057, 0.5739], ["O", "4c", 0.1238, 0.0066, 0.8774], ["O", "4c", 0.1255, 0.3056, 0.5788], ["O", "4c", 0.1281, 0.7007, 0.1776], ["O", "4c", 0.1288, 0.3086, 0.1762], ["O", "4c", 0.1715, 0.0045, 0.4258]], "relaxed_in": "r²SCAN", "starting_structure": "a guess, made by putting other elements into another crystal's structure, and relaxing or resizing it with learned potentials"}, "ground_state": {"method": "r²SCAN", "program": "dft", "energy_above_hull_meV_per_atom": 0, "magnetic_order": "ferrimagnetic", "kind_of_order_is_decided_in_this_method": false}, "notes_on_the_results": {"notes": ["The plasma frequency is 2.11 eV at 15° from c, 1.47 at 15° from the normal to the bc plane and 1.22 along b, with a root mean square of 1.65.", "The resistivity times λ is 29.0 × 10⁻¹⁶ Ω m² at 9° from c, 62.4 at 9° from the normal to the bc plane and 81.9 along b, with a harmonic mean of 47.8.", "The mean plasma frequency is 1.17 eV for the majority spin and 1.16 eV for the minority spin, which add in squares. In these sums the two spins have 0.12 and 0.09 states per eV and atom, with root-mean-square velocities of 2.29 and 2.68 × 10⁵ m/s. With one relaxation time, the current's spin polarisation is 1%, in favour of the majority spin.", "The remaining notes are on the crystal's structure and ground state.", "The crystal's relaxation began in space group P1 with 22 atoms in the primitive cell, and ended within 0.03 Å of the higher symmetry of space group C2.", "The magnetic order is undecided, since the lowest states are too close to rank with confidence."]}, "run_times": {"this_property": ["r²SCAN single point with band energies, 14 runs (22 atoms, 392 k-points, spin-polarised): from 2.7 min (bands at 172 k-points) to 5.7 min (bands at 487 k-points) on 16 vCPUs, summing to 58 min.", "BoltzTraP2, band interpolation and Boltzmann transport, 4 runs (22 atoms, 14 bands): from 5 s (172 irreducible k-points) to 52 s (2,920 irreducible k-points) on 4 vCPUs (AMD EPYC), summing to 71 s.", "Together these used 15 vCPU-hours."]}}